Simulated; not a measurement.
{"formula": "InGeF7", "space_group": "P2_1", "property": "orbital make-up of the electronic states", "method": {"name": "r²SCAN, with Löwdin's projections of the states", "program": "our DFT code", "known_error": "In our tests on 61 crystals, our DFT code and VASP agreed within 0.05 eV on a centre and 1 point on a share nine times in ten, but another choice of orbitals often changes a share by 10 to 60% of itself, and typically moves a centre by 0.1 eV, or by 0.3 for an early metal's d and 0.7 for a metal's p."}, "notes": ["Our DFT code projects the states on free atoms' orbitals, made orthogonal by Löwdin's method, and our own script averages over energy, so counts and shares are approximate.", "A shell's centre is the mean energy of the middle 80% of its filled states, over all its element's atoms, and its marks are the means around their 10% and 90% points. Its count includes its share of the bonds, so a formally empty shell has one too.", "What a shell has below the lowest energy that is counted, as in the 2s bands of N, O and F, is left out, so its count can be short.", "Energies are from the valence-band top, and states are counted down to −12 eV, or −17 for In 5s and Ge 4s. A shell may have gaps between its marks, so its centre is a mean and needn't be a level. Weight in a distant band can pull a mark far out, and the centre too.", "The shares of the highest filled and the lowest empty state are means over any states that are degenerate with them. Those within 0.3 eV can differ, since a flatter band nearby can outweigh that state.", "The rest of the states lies in shells that aren't named, such as most elements' outer s, or in no orbital, as between the atoms.", "These states are calculated without spin–orbit coupling, which would split In 5p.", "The remaining notes are on the crystal's structure and ground state.", "The gap of a halide in r²SCAN is typically 25 to 35% too narrow, by our tests."], "values": {"filled_shells": {"In 5s": {"electrons_per_atom": 0.4, "centre_eV": -5.01, "lower_mark_eV": -7.0, "upper_mark_eV": -2.7}, "In 5p": {"electrons_per_atom": 0.5, "centre_eV": -3.33, "lower_mark_eV": -5.5, "upper_mark_eV": -1.7}, "Ge 4s": {"electrons_per_atom": 0.5, "centre_eV": -7.09, "lower_mark_eV": -7.7, "upper_mark_eV": -5.9}, "Ge 4p": {"electrons_per_atom": 0.7, "centre_eV": -4.12, "lower_mark_eV": -5.3, "upper_mark_eV": -2.4}, "F 2p": {"electrons_per_atom": 5.6, "centre_eV": -1.88, "lower_mark_eV": -4.7, "upper_mark_eV": -0.4}}, "shares_within_0.3_eV_of_the_valence_band_top_percent": {"F 2p": 99, "the rest": 1}, "shares_within_0.3_eV_of_the_conduction_band_bottom_percent": {"In 5s": 53, "Ge 4s": 19, "F 2p": 9, "In 5p": 1, "Ge 4p": 1, "the rest": 17}, "shares_of_the_highest_filled_state_percent": {"F 2p": 100}, "shares_of_the_lowest_empty_state_percent": {"In 5s": 55, "Ge 4s": 20, "F 2p": 7, "the rest": 17}}, "structure": {"cell": {"a": 5.518, "b": 5.256, "c": 7.898, "beta": 106.35}, "sites": [["In", "2a", 0.1353, 0, 0.2013], ["Ge", "2a", 0.3346, 0.0118, 0.7276], ["F", "2a", 0.0542, 0.209, 0.6897], ["F", "2a", 0.0547, 0.7069, 0.0152], ["F", "2a", 0.144, 0.727, 0.7075], ["F", "2a", 0.2837, 0.0098, 0.4925], ["F", "2a", 0.3962, 0.0305, 0.9561], ["F", "2a", 0.3806, 0.3248, 0.2533], ["F", "2a", 0.484, 0.8016, 0.273]], "relaxed_in": "r²SCAN", "starting_structure": "a guess, made by putting other elements into another crystal's structure, and relaxing or resizing it with learned potentials"}, "ground_state": {"method": "r²SCAN", "program": "our DFT code", "energy_above_hull_meV_per_atom": 0, "magnetic_order": "none"}, "run_times": {"this_property": ["Our DFT code, r²SCAN single point with density of states (18 atoms, 100 k-points, 968-point k-mesh for the density of states): 3.0 min on 16 vCPUs (Intel Xeon)."]}}